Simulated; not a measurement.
{"formula": "FrAs2S4", "space_group": "P-1", "property": "Bader charges", "method": {"name": "r²SCAN+rVV10, with Bader's analysis of the density", "program": "our DFT code", "known_error": "In our tests on over 100 crystals, our DFT code's and VASP's mean charges of an element differed by 0.01 e in the median, and by about 0.3 e at most, in perchlorates, where our DFT code's match a calculation with all the electrons."}, "notes": ["Sites are numbered by element in the order of the structure's list, and are given only where an element's atoms differ by 0.05 e or more.", "A Bader charge is not an oxidation state: in a salt it's usually smaller, and in an alloy it also counts how the atoms share the space.", "Our own script averages the atoms' charges, and gives any maximum of the density on a bond between two like atoms of a non-metal or metalloid to those atoms.", "The values leave out spin–orbit coupling.", "The remaining notes are on the crystal's structure and ground state.", "Nearly all the compounds of Fr from which the hull is built are copies of like elements' compounds, so a missing competing phase is likelier than usual.", "The gap in r²SCAN+rVV10 is typically 20 to 30% too narrow, by our tests."], "values": {"mean_charges_e": {"Fr": 0.83, "As": 0.88, "S": -0.65}, "charges_of_unlike_sites_e": {"S1": -0.69, "S2": -0.72, "S3": -0.46, "S4": -0.71}, "mean_basin_volumes_Å3": {"Fr": 38.6, "As": 21.4, "S": 27.8}}, "structure": {"cell": {"a": 6.313, "b": 6.673, "c": 9.581, "alpha": 92.47, "beta": 98.6, "gamma": 104.35}, "sites": [["Fr", "2i", 0.1528, 0.3119, 0.4167], ["As", "2i", 0.1774, 0.3615, 0.9376], ["As", "2i", 0.4136, 0.8749, 0.1878], ["S", "2i", 0.0796, 0.7921, 0.2626], ["S", "2i", 0.1736, 0.6914, 0.9206], ["S", "2i", 0.4238, 0.9314, 0.5822], ["S", "2i", 0.4649, 0.4126, 0.7798]], "relaxed_in": "r²SCAN+rVV10", "starting_structure": "a guess, made by putting other elements into another crystal's structure, with its cell estimated from like compounds, by learned potentials and a fit to DFT's volumes"}, "ground_state": {"method": "r²SCAN+rVV10", "program": "our DFT code", "energy_above_hull_meV_per_atom": 23, "magnetic_order": "none"}, "run_times": {"this_property": ["Our DFT code, r²SCAN+rVV10 single point with Bader charges (14 atoms, 120 k-points): 30 s on 16 vCPUs (Intel Xeon)."]}}